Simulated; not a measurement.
{"series": "The slip by [0 0 1] on (1 1 0) in B2 RhAl, by normal strain", "what_changes": "the normal strain", "about": "These values are gathered from the members' own records, and the series may have further members that aren't given here. A pair of members is compared in the methods that have both. The methods disagree on it if two put it in opposite orders, each by more than any stated margin, and it's otherwise too close to tell if one is within that margin. Signs are counted likewise. A percentage is null where the mean size is within the margin. Agreement between methods doesn't show that they're right.", "quantities": [{"quantity": "the highest energy on the straight path, in mJ/m²", "methods_and_checks": [{"for": ["−3% of normal strain", "+3% of normal strain"], "about": "r²SCAN relaxed a member in the DFT code, with plane waves and PAW, and any other functional is a single point on that structure, scaled to its own volume but for HSE06 and TASK. The strain lies along the normal, with the plane's lattice held. Every functional's energy is at r²SCAN's constant normal stress, and counts the work done against that, which is most of the strain's effect, so their agreement on it says little. The energy of slip hasn't been checked against measurements. The effect of strain or of carriers hasn't been checked against measurements."}, {"for": ["none"], "about": "r²SCAN relaxed a member in the DFT code, with plane waves and PAW, and any other functional is a single point on that structure, scaled to its own volume but for HSE06 and TASK. The energy of slip hasn't been checked against measurements."}], "members": [{"member": "−3% of normal strain", "r2SCAN": 1936.0, "PBEsol": 1902.0, "RPBE": 1680.0, "LDA": 1932.0}, {"member": "none", "r2SCAN": 1561.0, "PBEsol": 1518.0, "RPBE": 1293.0, "LDA": 1550.0}, {"member": "+3% of normal strain", "r2SCAN": 1244.0, "PBEsol": 1195.0, "RPBE": 965.0, "LDA": 1232.0}], "agreement": {"margin": 5.0, "all methods": {"on_each_member's_sign": {"agree": 3, "disagree": 0}, "on_each_pair's_order": {"agree": 3, "disagree": 0}}, "PBEsol against r2SCAN": {"on_each_member's_sign": {"agree": 3, "disagree": 0}, "on_each_pair's_order": {"agree": 3, "disagree": 0}, "mean_difference": -42.0, "mean_absolute_difference_as_percent_of_the_mean_size": 2.7, "mean_absolute_difference_in_changes_between_members_as_percent_of_their_mean_size": 2.2}, "RPBE against r2SCAN": {"on_each_member's_sign": {"agree": 3, "disagree": 0}, "on_each_pair's_order": {"agree": 3, "disagree": 0}, "mean_difference": -268.0, "mean_absolute_difference_as_percent_of_the_mean_size": 16.9, "mean_absolute_difference_in_changes_between_members_as_percent_of_their_mean_size": 3.3}, "LDA against r2SCAN": {"on_each_member's_sign": {"agree": 3, "disagree": 0}, "on_each_pair's_order": {"agree": 3, "disagree": 0}, "mean_difference": -9.0, "mean_absolute_difference_as_percent_of_the_mean_size": 0.6, "mean_absolute_difference_in_changes_between_members_as_percent_of_their_mean_size": 1.2}}}]}